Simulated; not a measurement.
{"material": "Fm-3m Na₂O(110) on Cmce LaOS(201)", "family": "junctions of semiconductors and insulators", "design": {"substrate": "LaOS", "film": "Na2O", "fit": 1}, "method": "One abrupt interface between two stoichiometric slabs in vacuum, at 0 K, with the film strained to the substrate. Indices are on the axes of each space group's standard setting. Each crystal was relaxed beforehand in r²SCAN+rVV10 in VASP. The learned potential PET-MAD ranked its faces and endings, and with D3 chose the arrangement, and but for magnetic metals and some other magnets set the film's thinning and inner displacements and each slab's far face, which DFT holds as they are. r²SCAN+rVV10 in our DFT code (PAW, 480 eV, dipole correction) relaxed up to 6 Å on each side of the interface, and the same atoms of each slab alone, for up to three pairs of endings. The values are those of the pair with the highest work of separation less the cost of its two cuts, which is the potential's less what the bare slabs gain in DFT. Band edges are those of the unstrained bulk crystals in HSE06, plus any spin–orbit shift from r²SCAN in VASP, lined up by the atoms' potentials in each slab's middle, and followed to the interface along any field there.", "check_against_measurements": {"summary": "The valence offsets were compared with published measurements on 103 pairs, whatever face was measured, and the conduction offsets on 40, many of them derived from measured gaps. They were 0.91 and 0.93 eV off (root mean square). Half of the valence offsets were within 0.38 eV, but 19 missed by over 1 eV, and the worst by 3.9 eV. Sorted afterwards, those with a face that is said to be made neutral by a partly filled plane, or with a warning of a field, did no better than predicting no change, and those with a gap of over 6 eV were about 1.2 eV off. The work and the dipole are unchecked. About a fifth of the library was added after this comparison: most of its magnets, ordered alloys and semimetals, every crystal of over 24 atoms, and those with Pr, Nd or a noble gas.", "properties": {"valence offset": {"bar": "missed, with a mean error in a change of 0.92 eV, against a bar of 0.35 and 1.76 for predicting no change", "least_change_taken_as_resolved": "0.95 eV"}, "conduction offset": {"bar": "missed, with a mean error in a change of 0.70 eV, against a bar of 0.35 and 1.42 for predicting no change", "least_change_taken_as_resolved": "0.95 eV"}}}, "known_limit": "Our DFT code often warns that a k-mesh, which is shifted off Γ, lacks the crystal's symmetry. For 107 bulk crystals with that warning, the HSE06 gaps were within 0.1 eV of VASP's. Its effect on the slabs is untested.", "warnings": ["Nothing tests how far the two crystals would react in time, or whether this interface could be grown. Other faces, endings or oxygen contents can give very different values."], "caution": "Some of these results are doubtful; see the notes after them.", "substrate": {"formula": "LaOS", "space_group": "Cmce", "lattice_lengths_A": [13.189, 5.927, 5.923], "face": "(201)", "cells_in_the_ending": 1, "outer_planes_before_relaxing": "O, LaS at 0.4 Å, LaS at 1.8 Å, O₂ at 2.2 Å (the cut goes through a plane of O₂, and leaves it partly filled, with O)", "on_the_relaxed_bare_face": "each element's outermost atom lies at a depth of 0.0 Å for S, 0.1 Å for O and 0.4 Å for La", "hse06_gap_eV": 2.51, "r2scan_rvv10_gap_without_spin_orbit_coupling_eV": 1.82, "spin_orbit_coupling_included": true, "bare_ionisation_energy_eV": 4.65, "bare_electron_affinity_eV": 2.14}, "film": {"formula": "Na2O", "space_group": "Fm-3m", "lattice_lengths_A": [5.461, 5.461, 5.461], "face": "(110)", "cells_in_the_ending": 1, "outer_planes_before_relaxing": "Na₂O, Na₂O at 1.9 Å", "on_the_relaxed_bare_face": "each element's outermost atom lies at a depth of 0.0 Å for Na and 0.2 Å for O", "note": "The lattice lengths are the unstrained crystal's, and the bare levels the strained film's.", "hse06_gap_eV": 3.59, "r2scan_rvv10_gap_without_spin_orbit_coupling_eV": 2.64, "spin_orbit_coupling_included": false, "bare_ionisation_energy_eV": 4.62, "bare_electron_affinity_eV": 1.03}, "fit": "5 cells of Na₂O(110) on 2 of LaOS(201), with [1-1-1] along [1-1-2], in 105.1 Å² and 258 atoms; the film is strained by +2.9% and −3.2% in the plane and +0.8% along its normal", "values": {"valence_offset_eV": -0.58, "conduction_offset_eV": 0.5, "work_of_separation_J_per_m2": 0.99, "shortest_distance_across_A": 2.2, "interface_dipole_eV": -0.61, "alignment": "straddling (type I), with the lower conduction edge in LaOS and the higher valence edge in LaOS"}, "standard_errors": {}, "definitions": {"valence_offset_eV": "The film's valence edge less the substrate's.", "conduction_offset_eV": "The film's conduction edge less the substrate's.", "work_of_separation_J_per_m2": "The energy to part the interface into two relaxed slabs, with the film still strained.", "shortest_distance_across_A": "The shortest distance between an atom of the substrate and one of the film.", "interface_dipole_eV": "How far joining raises the film's levels against the substrate's, from where a common vacuum level puts them."}, "search": ["the learned potential PET-MAD, with D3's dispersion, relaxed 32 placings, and has a work of separation of 1.09 J/m² for this one", "LaOS ends, before relaxing and in one cell of its face, in O, LaS at 0.4 Å, LaS at 1.8 Å, O₂ at 2.2 Å (the cut goes through a plane of O₂, and leaves it partly filled, with O)", "Na₂O ends, before relaxing and in one cell of its face, in Na₂O, Na₂O at 1.9 Å"], "other_endings": [], "bonding": "shortest distance across 2.20 Å (O–La, the film's atom first); contacts within 1.17 times their covalent radii and 0.7 Å of both atoms' shortest: O–La 1.9 per nm² at 2.20–2.25 Å, Na–O 3.8 per nm² at 2.27–2.41 Å, Na–S 6.7 per nm² at 2.66–3.05 Å", "structure": {"cell_A": [[2.964, 8.864, 0.0], [-11.855, 0.0, 0.0], [0.0, 0.0, 53.76]], "symbols": "O La S S La O O La S S La O O La S S La O O La S S La O O La S S La O O La S S La O O La S S La O O La S S La O O La S S La O O La S S La O O La S S La O O La S S La O O La S S La O O La S S La O O La S S La O O La S S La O O La S S La O O La S S La O Na Na O Na Na O Na Na O Na Na O Na Na O Na Na O Na Na O Na Na O Na Na O Na Na O Na Na O Na Na O Na Na O Na Na O Na Na O Na Na O Na Na O Na Na O Na Na O Na Na O Na Na O Na Na O Na Na O Na Na O Na Na O Na Na O Na Na O Na Na O Na Na O Na Na O Na Na O Na Na O Na Na O Na Na O Na Na O Na Na O Na Na O Na Na O Na Na O Na Na O Na Na O Na Na O Na Na O Na Na O Na Na O Na Na O Na Na O Na Na O Na Na O Na Na O", "substrate_atoms": 108, "positions_from_the_learned_potential_A": [[-4.15, 4.88, 7.35], [-5.64, 3.35, 7.75], [-1.26, 0.84, 7.26], [0.14, 0.54, 8.78], [-3.05, 5.38, 9.14], [-4.3, 3.46, 9.64], [-1.36, 3.62, 9.38], [-2.73, 1.59, 9.81], [-5.14, 7.49, 10.02], [-6.68, 6.52, 11.09], [-5.83, 3.4, 11.42], [-4.35, 1.47, 11.65], [-1.4, 1.61, 11.74], [-2.96, 8.54, 12.01], [-3.7, 5.52, 12.22], [-2.22, 4.49, 13.33], [-2.96, 1.43, 13.57], [-7.44, 8.43, 13.88], [-4.48, 8.43, 13.88], [-5.93, 6.57, 14.2], [-5.19, 3.5, 14.43], [-6.67, 2.51, 15.53], [-2.96, 8.31, 15.77], [-7.38, 6.45, 16.08], [-4.41, 6.45, 16.08], [-2.96, 4.59, 16.4], [-3.7, 1.52, 16.64], [-2.22, 0.53, 17.74], [-5.93, 6.34, 17.97], [-1.51, 4.47, 18.29], [-4.48, 4.47, 18.29], [-5.93, 2.61, 18.6], [-8.15, 8.41, 18.84], [-3.7, 7.42, 19.94], [-2.96, 4.36, 20.18], [-1.45, 2.49, 20.49], [-4.41, 2.49, 20.49], [-2.96, 0.63, 20.81], [-6.67, 6.43, 21.04], [-5.2, 5.42, 22.17], [-5.91, 2.39, 22.4], [-1.55, 0.53, 22.73], [-4.49, 0.52, 22.69], [-3.02, 7.47, 22.98], [-2.26, 4.34, 23.34], [-3.78, 3.51, 24.56], [-3.06, 0.39, 24.55], [-4.51, 7.29, 25.0], [-7.43, 7.48, 24.66], [-6.2, 5.63, 25.26], [-6.45, 2.08, 25.72], [-5.05, 0.99, 26.89], [-2.83, 6.91, 26.7], [-7.12, 6.31, 27.15], [-10.08, 4.88, 7.35], [0.29, 3.35, 7.75], [-7.19, 0.84, 7.26], [-5.79, 0.54, 8.78], [-8.98, 5.38, 9.14], [-10.22, 3.46, 9.64], [-7.29, 3.62, 9.38], [-8.66, 1.59, 9.81], [0.79, 7.49, 10.02], [-0.76, 6.52, 11.09], [0.09, 3.4, 11.42], [-10.28, 1.47, 11.65], [-7.33, 1.61, 11.74], [-8.88, 8.54, 12.01], [-9.63, 5.52, 12.22], [-8.15, 4.49, 13.33], [-8.89, 1.43, 13.57], [-1.51, 8.43, 13.88], [1.45, 8.43, 13.88], [-0.0, 6.57, 14.2], [0.74, 3.5, 14.43], [-0.74, 2.51, 15.53], [-8.89, 8.31, 15.77], [-1.45, 6.45, 16.08], [1.51, 6.45, 16.08], [-8.89, 4.59, 16.4], [-9.63, 1.52, 16.64], [-8.15, 0.53, 17.74], [0.0, 6.34, 17.97], [-7.44, 4.47, 18.29], [1.45, 4.47, 18.29], [-0.0, 2.61, 18.6], [-2.22, 8.41, 18.84], [2.22, 7.42, 19.94], [-8.89, 4.36, 20.18], [-7.38, 2.49, 20.49], [-10.34, 2.49, 20.49], [-8.89, 0.63, 20.81], [-0.74, 6.43, 21.04], [0.76, 5.39, 22.1], [0.02, 2.37, 22.38], [-7.43, 0.52, 22.71], [-10.41, 0.53, 22.61], [-8.95, 7.52, 22.94], [-8.13, 4.43, 23.26], [-9.59, 3.45, 24.42], [-8.92, 0.42, 24.53], [1.42, 7.33, 24.92], [-1.43, 7.32, 24.68], [0.0, 5.44, 25.08], [-0.27, 1.8, 25.69], [-10.45, 1.31, 26.93], [-8.94, 7.71, 26.71], [-0.92, 5.67, 27.05], [-6.45, 1.31, 46.5], [-3.99, 2.12, 46.5], [-1.67, 8.8, 46.32], [-3.31, 0.38, 44.5], [-3.0, 8.36, 44.5], [-2.56, 2.6, 44.59], [-6.56, 1.27, 42.57], [-3.89, 2.16, 42.57], [-1.67, 8.8, 42.55], [-3.31, 0.38, 40.64], [-3.0, 8.36, 40.64], [-2.56, 2.6, 40.64], [-6.57, 1.26, 38.69], [-3.89, 2.16, 38.69], [-1.67, 8.8, 38.69], [-3.31, 0.38, 36.75], [-3.0, 8.36, 36.75], [-2.56, 2.6, 36.75], [-6.57, 1.26, 34.8], [-3.89, 2.16, 34.8], [-1.67, 8.8, 34.8], [-3.3, 0.35, 32.86], [-3.01, 8.4, 32.77], [-2.57, 2.6, 32.96], [-6.82, 1.59, 30.88], [-3.91, 2.13, 31.07], [-1.62, 8.79, 30.85], [-3.17, 0.44, 28.93], [-3.22, 8.73, 29.23], [-2.6, 2.56, 29.28], [-8.82, 8.4, 46.5], [-9.33, 0.35, 46.5], [-7.0, 7.03, 46.32], [-5.68, 7.47, 44.5], [-8.34, 6.59, 44.5], [-7.89, 0.83, 44.59], [-8.93, 8.36, 42.57], [-9.22, 0.38, 42.57], [-7.0, 7.03, 42.55], [-5.68, 7.47, 40.64], [-8.33, 6.59, 40.64], [-7.89, 0.83, 40.64], [-8.94, 8.36, 38.69], [-9.22, 0.38, 38.69], [-7.0, 7.03, 38.69], [-5.68, 7.47, 36.75], [-8.33, 6.59, 36.75], [-7.89, 0.83, 36.75], [-8.94, 8.36, 34.8], [-9.22, 0.38, 34.8], [-7.0, 7.03, 34.8], [-5.66, 7.42, 32.85], [-8.33, 6.56, 32.8], [-7.9, 0.84, 32.87], [-8.93, 8.35, 30.79], [-9.27, 0.26, 31.01], [-7.01, 6.95, 30.89], [-5.8, 7.63, 28.65], [-8.16, 6.12, 29.14], [-8.11, 0.87, 29.17], [-2.3, 6.62, 46.5], [0.16, 7.44, 46.5], [-0.48, 5.26, 46.32], [0.84, 5.7, 44.5], [-1.82, 4.82, 44.5], [1.59, 7.92, 44.59], [-2.41, 6.59, 42.57], [0.26, 7.48, 42.57], [-0.48, 5.26, 42.55], [0.84, 5.7, 40.64], [-1.81, 4.82, 40.64], [1.59, 7.92, 40.64], [-2.42, 6.58, 38.69], [0.26, 7.47, 38.69], [-0.48, 5.26, 38.69], [0.84, 5.7, 36.75], [-1.81, 4.82, 36.75], [1.59, 7.92, 36.75], [-2.42, 6.58, 34.8], [0.26, 7.47, 34.8], [-0.48, 5.26, 34.8], [0.83, 5.71, 32.9], [-1.83, 4.85, 32.85], [1.58, 7.88, 32.81], [-2.39, 6.61, 30.81], [0.26, 7.41, 30.88], [-0.54, 5.27, 30.87], [0.78, 5.59, 28.74], [-1.9, 4.62, 28.87], [1.81, 7.9, 28.68], [-7.64, 4.85, 46.5], [-5.18, 5.67, 46.5], [-5.82, 3.49, 46.32], [-4.49, 3.92, 44.5], [-7.15, 3.04, 44.5], [-3.74, 6.14, 44.59], [-7.75, 4.81, 42.57], [-5.07, 5.7, 42.57], [-5.82, 3.48, 42.55], [-4.49, 3.92, 40.64], [-7.15, 3.04, 40.64], [-3.74, 6.14, 40.64], [-7.75, 4.81, 38.69], [-5.07, 5.7, 38.69], [-5.82, 3.48, 38.69], [-4.49, 3.92, 36.75], [-7.15, 3.04, 36.75], [-3.74, 6.14, 36.75], [-7.75, 4.81, 34.8], [-5.07, 5.7, 34.8], [-5.82, 3.48, 34.8], [-4.48, 3.98, 32.86], [-7.12, 3.05, 32.97], [-3.73, 6.18, 32.8], [-7.75, 4.54, 30.93], [-5.07, 5.69, 30.75], [-5.72, 3.52, 30.97], [-4.65, 3.32, 28.8], [-8.04, 2.86, 27.89], [-3.64, 6.44, 28.7], [-1.12, 3.08, 46.5], [-10.51, 3.89, 46.5], [-11.15, 1.71, 46.32], [-9.83, 2.15, 44.5], [-0.63, 1.27, 44.5], [-9.08, 4.37, 44.59], [-1.23, 3.04, 42.57], [-10.41, 3.93, 42.57], [-11.15, 1.71, 42.55], [-9.83, 2.15, 40.64], [-0.63, 1.27, 40.64], [-9.08, 4.37, 40.64], [-1.23, 3.04, 38.69], [-10.41, 3.93, 38.69], [-11.15, 1.71, 38.69], [-9.83, 2.15, 36.75], [-0.63, 1.27, 36.75], [-9.08, 4.37, 36.75], [-1.23, 3.04, 34.8], [-10.41, 3.93, 34.8], [-11.15, 1.71, 34.8], [-9.85, 2.14, 32.87], [-0.65, 1.22, 32.88], [-9.08, 4.35, 32.9], [-1.29, 3.02, 31.04], [1.33, 4.0, 31.03], [-11.25, 1.69, 31.01], [-9.87, 2.19, 29.37], [-0.69, 1.53, 28.81], [-9.28, 4.29, 29.21]], "relaxed_positions_A": [[-4.15, 4.88, 7.35], [-5.64, 3.35, 7.75], [-1.26, 0.84, 7.26], [0.14, 0.54, 8.78], [-3.05, 5.38, 9.14], [-4.3, 3.46, 9.64], [-1.36, 3.62, 9.38], [-2.73, 1.59, 9.81], [-5.14, 7.49, 10.02], [-6.68, 6.52, 11.09], [-5.83, 3.4, 11.42], [-4.35, 1.47, 11.65], [-1.4, 1.61, 11.74], [-2.96, 8.54, 12.01], [-3.7, 5.52, 12.22], [-2.22, 4.49, 13.33], [-2.96, 1.43, 13.57], [-7.44, 8.43, 13.88], [-4.48, 8.43, 13.88], [-5.93, 6.57, 14.2], [-5.19, 3.5, 14.43], [-6.67, 2.51, 15.53], [-2.96, 8.31, 15.77], [-7.38, 6.45, 16.08], [-4.41, 6.45, 16.08], [-2.96, 4.59, 16.4], [-3.7, 1.52, 16.64], [-2.22, 0.53, 17.74], [-5.93, 6.34, 17.97], [-1.51, 4.47, 18.29], [-4.48, 4.47, 18.29], [-5.93, 2.61, 18.6], [-8.15, 8.41, 18.84], [-3.7, 7.42, 19.94], [-2.96, 4.36, 20.18], [-1.45, 2.49, 20.49], [-4.41, 2.49, 20.49], [-2.96, 0.63, 20.81], [-6.67, 6.43, 21.04], [-5.21, 5.42, 22.17], [-5.91, 2.38, 22.4], [-1.55, 0.53, 22.72], [-4.49, 0.52, 22.69], [-3.02, 7.47, 23.01], [-2.25, 4.34, 23.33], [-3.79, 3.51, 24.53], [-3.05, 0.38, 24.55], [-4.5, 7.29, 25.02], [-7.42, 7.46, 24.69], [-6.17, 5.61, 25.28], [-6.45, 2.11, 25.7], [-5.01, 1.1, 26.89], [-2.82, 7.02, 26.77], [-7.1, 6.28, 27.18], [-10.08, 4.88, 7.35], [0.29, 3.35, 7.75], [-7.19, 0.84, 7.26], [-5.79, 0.54, 8.78], [-8.98, 5.38, 9.14], [-10.22, 3.46, 9.64], [-7.29, 3.62, 9.38], [-8.66, 1.59, 9.81], [0.79, 7.49, 10.02], [-0.76, 6.52, 11.09], [0.09, 3.4, 11.42], [-10.28, 1.47, 11.65], [-7.33, 1.61, 11.74], [-8.88, 8.54, 12.01], [-9.63, 5.52, 12.22], [-8.15, 4.49, 13.33], [-8.89, 1.43, 13.57], [-1.51, 8.43, 13.88], [1.45, 8.43, 13.88], [0.0, 6.57, 14.2], [0.74, 3.5, 14.43], [-0.74, 2.51, 15.53], [-8.89, 8.31, 15.77], [-1.45, 6.45, 16.08], [1.51, 6.45, 16.08], [-8.89, 4.59, 16.4], [-9.63, 1.52, 16.64], [-8.15, 0.53, 17.74], [0.0, 6.34, 17.97], [-7.44, 4.47, 18.29], [1.45, 4.47, 18.29], [0.0, 2.61, 18.6], [-2.22, 8.41, 18.84], [2.22, 7.42, 19.94], [-8.89, 4.36, 20.18], [-7.38, 2.49, 20.49], [-10.34, 2.49, 20.49], [-8.89, 0.63, 20.81], [-0.74, 6.43, 21.04], [0.74, 5.4, 22.11], [0.02, 2.36, 22.39], [-7.44, 0.5, 22.72], [-10.4, 0.53, 22.62], [-8.94, 7.52, 22.97], [-8.13, 4.41, 23.28], [-9.61, 3.46, 24.43], [-8.92, 0.41, 24.55], [1.42, 7.32, 24.94], [-1.44, 7.33, 24.71], [-0.03, 5.45, 25.12], [-0.27, 1.78, 25.67], [-10.47, 1.32, 26.95], [-8.92, 7.69, 26.75], [-0.93, 5.73, 27.09], [-6.45, 1.31, 46.55], [-3.99, 2.12, 46.56], [-1.67, 8.81, 46.38], [-3.31, 0.38, 44.56], [-3.0, 8.36, 44.56], [-2.56, 2.6, 44.65], [-6.56, 1.27, 42.63], [-3.89, 2.16, 42.63], [-1.67, 8.81, 42.61], [-3.31, 0.38, 40.7], [-3.0, 8.36, 40.7], [-2.56, 2.6, 40.7], [-6.57, 1.27, 38.75], [-3.89, 2.16, 38.75], [-1.67, 8.8, 38.75], [-3.31, 0.38, 36.81], [-3.0, 8.36, 36.81], [-2.56, 2.6, 36.81], [-6.57, 1.27, 34.86], [-3.89, 2.16, 34.86], [-1.67, 8.8, 34.86], [-3.3, 0.36, 32.91], [-3.0, 8.41, 32.81], [-2.57, 2.6, 32.99], [-6.83, 1.59, 30.9], [-3.9, 2.13, 31.09], [-1.62, 8.79, 30.86], [-3.16, 0.44, 28.96], [-3.21, 8.76, 29.26], [-2.6, 2.56, 29.3], [-8.82, 8.4, 46.55], [-9.33, 0.35, 46.56], [-7.0, 7.03, 46.38], [-5.68, 7.47, 44.56], [-8.34, 6.59, 44.56], [-7.89, 0.83, 44.65], [-8.93, 8.36, 42.63], [-9.22, 0.39, 42.63], [-7.0, 7.03, 42.61], [-5.68, 7.47, 40.7], [-8.33, 6.59, 40.7], [-7.89, 0.83, 40.7], [-8.94, 8.36, 38.75], [-9.22, 0.39, 38.75], [-7.0, 7.03, 38.75], [-5.68, 7.47, 36.81], [-8.33, 6.59, 36.81], [-7.89, 0.83, 36.81], [-8.94, 8.36, 34.86], [-9.22, 0.39, 34.86], [-7.0, 7.03, 34.86], [-5.66, 7.42, 32.89], [-8.32, 6.56, 32.84], [-7.91, 0.84, 32.9], [-8.93, 8.36, 30.82], [-9.28, 0.27, 31.02], [-7.01, 6.96, 30.92], [-5.8, 7.59, 28.7], [-8.18, 6.15, 29.18], [-8.13, 0.87, 29.13], [-2.3, 6.63, 46.55], [0.16, 7.44, 46.56], [-0.48, 5.26, 46.38], [0.84, 5.7, 44.56], [-1.82, 4.82, 44.56], [1.59, 7.92, 44.65], [-2.41, 6.59, 42.63], [0.26, 7.48, 42.63], [-0.48, 5.26, 42.61], [0.84, 5.7, 40.7], [-1.81, 4.82, 40.7], [1.59, 7.92, 40.7], [-2.42, 6.59, 38.75], [0.26, 7.48, 38.75], [-0.48, 5.26, 38.75], [0.84, 5.7, 36.81], [-1.81, 4.82, 36.81], [1.59, 7.92, 36.81], [-2.42, 6.59, 34.86], [0.26, 7.48, 34.86], [-0.48, 5.26, 34.86], [0.84, 5.71, 32.94], [-1.83, 4.85, 32.89], [1.58, 7.89, 32.85], [-2.4, 6.6, 30.84], [0.26, 7.42, 30.93], [-0.54, 5.28, 30.9], [0.75, 5.6, 28.81], [-1.92, 4.62, 28.87], [1.83, 7.9, 28.7], [-7.64, 4.85, 46.55], [-5.18, 5.67, 46.56], [-5.82, 3.49, 46.38], [-4.49, 3.93, 44.56], [-7.15, 3.04, 44.56], [-3.74, 6.15, 44.65], [-7.75, 4.82, 42.63], [-5.07, 5.7, 42.63], [-5.82, 3.49, 42.61], [-4.49, 3.93, 40.7], [-7.15, 3.04, 40.7], [-3.74, 6.15, 40.7], [-7.75, 4.81, 38.75], [-5.07, 5.7, 38.75], [-5.82, 3.49, 38.75], [-4.49, 3.93, 36.81], [-7.15, 3.04, 36.81], [-3.74, 6.15, 36.81], [-7.75, 4.81, 34.86], [-5.07, 5.7, 34.86], [-5.82, 3.49, 34.86], [-4.47, 3.98, 32.89], [-7.12, 3.06, 33.01], [-3.73, 6.18, 32.84], [-7.75, 4.55, 30.96], [-5.08, 5.69, 30.78], [-5.73, 3.52, 30.99], [-4.65, 3.35, 28.84], [-8.04, 2.9, 27.89], [-3.65, 6.46, 28.73], [-1.12, 3.08, 46.55], [-10.51, 3.9, 46.56], [-11.15, 1.72, 46.38], [-9.83, 2.15, 44.56], [-0.63, 1.27, 44.56], [-9.08, 4.37, 44.65], [-1.23, 3.04, 42.63], [-10.41, 3.93, 42.63], [-11.15, 1.71, 42.61], [-9.83, 2.15, 40.7], [-0.63, 1.27, 40.7], [-9.08, 4.37, 40.7], [-1.23, 3.04, 38.75], [-10.41, 3.93, 38.75], [-11.15, 1.71, 38.75], [-9.83, 2.15, 36.81], [-0.63, 1.27, 36.81], [-9.08, 4.37, 36.81], [-1.23, 3.04, 34.86], [-10.41, 3.93, 34.86], [-11.15, 1.71, 34.86], [-9.85, 2.14, 32.92], [-0.65, 1.23, 32.92], [-9.09, 4.35, 32.95], [-1.29, 3.03, 31.06], [1.33, 4.0, 31.06], [-11.25, 1.69, 31.04], [-9.87, 2.2, 29.38], [-0.69, 1.54, 28.84], [-9.29, 4.31, 29.22]], "largest_force_eV_per_A": 0.019}, "notes_on_the_results": {"warnings": ["LaOS's bare levels, and so the dipole, are those of its partly filled plane, and may be far from a real surface's. So may the line-up, where the crystals hardly bond.", "The joined cell has rearranged, moving an atom of Na in Na₂O by 1.5 Å, and another search could end elsewhere.", "Alone, the slab of LaOS has rearranged, moving an atom of S by 1.2 Å. Its bare levels are that slab's, and the work is measured against it."]}, "run_times": ["structure search with the learned potential PET-MAD and D3 (258 atoms): 576 s on 16 vCPUs (AMD EPYC).", "r²SCAN+rVV10 potentials and edges of a bulk crystal in our DFT code, 2 runs (3 to 12 atoms): 8 to 9 s each on 16 vCPUs (AMD EPYC).", "HSE06 band edges of a bulk crystal in our DFT code, 2 runs (3 to 12 atoms): 6 to 12 s each on 16 vCPUs (AMD EPYC, Intel Xeon).", "r²SCAN+rVV10 relaxation of a slab in our DFT code, 3 runs (108 to 258 atoms): 73 to 1,058 s each on 16 vCPUs (AMD EPYC, Intel Xeon).", "r²SCAN+rVV10 single point of a slab in our DFT code, 3 runs (108 to 258 atoms): 72 to 489 s each on 16 vCPUs (AMD EPYC, Intel Xeon)."]}